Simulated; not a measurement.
{"series": "Adsorption of the compounds SiX4 on hydroxylated monoclinic HfO₂(001), with 7.6 bridging OH per nm²", "what_changes": "the ligands", "about": "These values are gathered from the members' own records, and the series may have further members that aren't given here. A pair of members is compared in the methods that have both. The methods disagree on it if two put it in opposite orders, each by more than any stated margin, and it's otherwise too close to tell if one is within that margin. Signs are counted likewise. A percentage is null where the mean size is within the margin. Agreement between methods doesn't show that they're right.", "quantities": [{"quantity": "adsorption energy, in eV", "methods_and_checks": ["Plane-wave PAW DFT, with one adsorbate in a periodic slab's cell. A learned potential proposed the poses, r²SCAN+rVV10 relaxed the best, and the other functionals took its lowest structure, which they relaxed again on metals and left as it was elsewhere, so another form may be lower in them. Each value is for the lowest structure found in which the adsorbate stays whole, counted from the clean slab and the free adsorbate, and is negative for binding. A member that reacted in every start, or in effect in its lowest structure, is missing. Reactions weren't searched for and no barrier was calculated, so a member with no remark on a lower product may be only metastable too. Members can also differ in their cell, as each one's coverage shows, and unlike surfaces in their slab's thickness and in how fully they're ended."], "members": [{"member": "SiH4", "note": "0.9 per nm²; no bond to the surface; its class is unchecked against measurements", "r²SCAN+rVV10": -0.34, "rev-vdW-DF2": -0.27, "RPBE-D3": -0.32, "HSE06-D3": -0.4, "ωB97M-V": -0.37}, {"member": "SiF4", "note": "0.9 per nm²; F bonded to the surface's Hf at 2.17 Å, hydrogen-bonded; its class is unchecked against measurements", "r²SCAN+rVV10": -1.53, "rev-vdW-DF2": -1.15, "RPBE-D3": -0.85, "HSE06-D3": -1.49, "ωB97M-V": -1.54}, {"member": "SiCl4", "note": "0.9 per nm²; Si bonded to the surface's O at 1.64 Å, hydrogen-bonded; its class is unchecked against measurements", "r²SCAN+rVV10": -1.7, "rev-vdW-DF2": -1.37, "RPBE-D3": -1.08, "HSE06-D3": -1.89, "ωB97M-V": -1.84}, {"member": "SiMe4", "note": "0.9 per nm²; no bond to the surface; its class is unchecked against measurements", "r²SCAN+rVV10": -0.53, "rev-vdW-DF2": -0.43, "RPBE-D3": -0.57, "HSE06-D3": -0.64, "ωB97M-V": -0.57}, {"member": "Si(OEt)4", "note": "0.9 per nm²; O bonded to the surface's Hf at 2.21 Å, hydrogen-bonded; its class is unchecked against measurements", "r²SCAN+rVV10": -1.83, "rev-vdW-DF2": -1.46, "RPBE-D3": -1.28, "HSE06-D3": -1.94, "ωB97M-V": -1.94}], "agreement": {"margin": 0.05, "all methods": {"on_each_member's_sign": {"agree": 5, "disagree": 0}, "on_each_pair's_order": {"agree": 9, "disagree": 0, "too_close_to_tell": 1}}, "rev-vdW-DF2 against r²SCAN+rVV10": {"on_each_member's_sign": {"agree": 5, "disagree": 0}, "on_each_pair's_order": {"agree": 10, "disagree": 0}, "mean_difference": 0.25, "mean_absolute_difference_as_percent_of_the_mean_size": 21.1, "mean_absolute_difference_in_changes_between_members_as_percent_of_their_mean_size": 21.4}, "RPBE-D3 against r²SCAN+rVV10": {"on_each_member's_sign": {"agree": 5, "disagree": 0}, "on_each_pair's_order": {"agree": 10, "disagree": 0}, "mean_difference": 0.366, "mean_absolute_difference_as_percent_of_the_mean_size": 32.2, "mean_absolute_difference_in_changes_between_members_as_percent_of_their_mean_size": 49.2}, "HSE06-D3 against r²SCAN+rVV10": {"on_each_member's_sign": {"agree": 5, "disagree": 0}, "on_each_pair's_order": {"agree": 9, "disagree": 0, "too_close_to_tell": 1}, "mean_difference": -0.086, "mean_absolute_difference_as_percent_of_the_mean_size": 8.6, "mean_absolute_difference_in_changes_between_members_as_percent_of_their_mean_size": 12.3}, "ωB97M-V against r²SCAN+rVV10": {"on_each_member's_sign": {"agree": 5, "disagree": 0}, "on_each_pair's_order": {"agree": 10, "disagree": 0}, "mean_difference": -0.066, "mean_absolute_difference_as_percent_of_the_mean_size": 5.6, "mean_absolute_difference_in_changes_between_members_as_percent_of_their_mean_size": 8.2}}}]}